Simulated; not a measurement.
{"material": "Pm-3m FeCo(110) on P31c Si₃N₄(10-10)", "family": "metals on semiconductors and insulators", "design": {"substrate": "Si3N4 P31c", "film": "FeCo", "fit": 1}, "method": "One abrupt interface between two stoichiometric slabs in vacuum, at 0 K, with the film strained to the substrate. Indices are on the axes of each space group's standard setting. Each crystal was relaxed beforehand in r²SCAN+rVV10 in VASP. The learned potential PET-MAD ranked its faces and endings, and with D3 chose the arrangement, and but for magnetic metals and some other magnets set the film's thinning and inner displacements and each slab's far face, which DFT holds as they are. r²SCAN+rVV10 in our DFT code (PAW, 480 eV, dipole correction) relaxed up to 6 Å on each side of the interface, and the same atoms of each slab alone, for up to three pairs of endings. The values are those of the pair with the highest work of separation less the cost of its two cuts, which is the potential's less what the bare slabs gain in DFT. Band edges are those of the unstrained bulk crystals in HSE06, plus any spin–orbit shift from r²SCAN in VASP, lined up by the atoms' potentials in each slab's middle, and followed to the interface along any field there.", "check_against_measurements": {"summary": "The barriers were compared with published measurements on 249 pairs, whatever face was measured and with a pair's two barriers related by its measured gap, and were 0.45 eV off for electrons and 0.53 for holes (root mean square), with the largest misses on wide gaps. Their differences between two substrates under one metal beat predicting none, though for electrons only narrowly without the gaps of over 5 eV, but those between two metals on one substrate didn't: they were 0.44 eV off against 0.38, though 70% of those measured at 0.2 eV or more had the right sign. The works were compared with those of 62 pairs, mostly from liquid drops on ceramics or glass and then raised by 28% (the median by which the solid metals' calculated surface energies exceed their liquids' measured surface tensions), and were 0.76 J/m² too high on average, most of all on nitrides, SiC and diamond, and their differences were worse than predicting none (1.04 against 0.54 J/m²). The dipole is unchecked. Where two metals' barriers were calculated to differ by 0.65 eV or more, the measured difference was typically a third of that, so a ranking of metals is the calculation's, and may not hold in real contacts. The 25 electron barriers that were calculated at 0.6 eV or less, with 1.5 eV or more for holes, were 0.5 eV too low on average. About a fifth of the library was added after this comparison: most of its magnets, ordered alloys and semimetals, every crystal of over 24 atoms, and those with Pr, Nd or a noble gas. Eleven electron barriers with those metals, seven of them Cr's, were then 0.77 eV off, or 0.43 without Cr on BN, which was 2.2 eV too low. Three more were stopped unfinished.", "properties": {"electron barrier": {"bar": "missed, with an error in a change of substrate of 0.63 eV, against a bar of 0.40 and 1.31 for predicting no change", "least_change_taken_as_resolved": "0.65 eV"}, "hole barrier": {"bar": "missed, with an error in a change of substrate of 0.80 eV, against a bar of 0.40 and 1.71 for predicting no change", "least_change_taken_as_resolved": "0.8 eV"}}, "failed": {"a barrier's change between two metals on one substrate": "an error of 0.44 eV, against a bar of 0.40 and 0.38 for predicting no change", "work of separation": "an error in a change of 1.04 J/m², against a bar of 0.45 and 0.54 for predicting no change"}}, "known_limit": "Against measurements of liquid metals on crystals with a gap, this method's works of separation did worse than predicting no change. They are those of ideal, clean faces, and can be many times the measured ones, above all on diamond, SiC and nitrides.", "warnings": ["Only those faces of Si₃N₄ that have small cells were tried, so it may have one of lower energy.", "Nothing tests how far the two crystals would react in time, or whether this interface could be grown. Other faces, endings or oxygen contents can give very different values."], "caution": "Some of these results are doubtful; see the notes after them.", "substrate": {"formula": "Si3N4", "space_group": "P31c", "lattice_lengths_A": [7.744, 7.744, 5.614], "face": "(10-10)", "cells_in_the_ending": 1, "outer_planes_before_relaxing": "Si, SiN at 0.7 Å, N₄ at 1.2 Å, Si at 1.7 Å (the cut goes through a plane of Si₂, and leaves it partly filled, with Si)", "on_the_relaxed_bare_face": "each element's outermost atom lies at a depth of 0.0 Å for Si and 0.1 Å for N", "hse06_gap_eV": 6.14, "r2scan_rvv10_gap_without_spin_orbit_coupling_eV": 5.31, "spin_orbit_coupling_included": false, "bare_ionisation_energy_eV": 6.66, "bare_electron_affinity_eV": 0.52}, "film": {"formula": "FeCo", "space_group": "Pm-3m", "lattice_lengths_A": [2.828, 2.828, 2.828], "face": "(110)", "cells_in_the_ending": 1, "outer_planes_before_relaxing": "FeCo, FeCo at 2.0 Å", "on_the_relaxed_bare_face": "each element's outermost atom lies at a depth of 0.0 Å for Fe and 0.1 Å for Co", "note": "The lattice lengths are the unstrained crystal's, and the bare levels the strained film's.", "bare_work_function_eV": 5.08}, "fit": "4 cells of FeCo(110) on 1 of Si₃N₄(10-10), with [001] along [0001], in 43.5 Å² and 132 atoms; the film is strained by −0.8% and −3.2% in the plane and +2.2% along its normal", "values": {"electron_barrier_eV": 4.24, "hole_barrier_eV": 1.9, "work_of_separation_J_per_m2": 2.37, "shortest_distance_across_A": 1.95, "interface_dipole_eV": 0.32}, "standard_errors": {}, "definitions": {"electron_barrier_eV": "The substrate's conduction edge less the Fermi level.", "hole_barrier_eV": "The Fermi level less the substrate's valence edge.", "work_of_separation_J_per_m2": "The energy to part the interface into two relaxed slabs, with the film still strained.", "shortest_distance_across_A": "The shortest distance between an atom of the substrate and one of the film.", "interface_dipole_eV": "How far joining raises the film's levels against the substrate's, from where a common vacuum level puts them."}, "search": ["the learned potential PET-MAD, with D3's dispersion, relaxed 32 placings of 2 pairs of endings, and has a work of separation of 2.12 J/m² for this one", "Si₃N₄ ends, before relaxing and in one cell of its face, in Si, SiN at 0.7 Å, N₄ at 1.2 Å, Si at 1.7 Å (the cut goes through a plane of Si₂, and leaves it partly filled, with Si)", "FeCo ends, before relaxing and in one cell of its face, in FeCo, FeCo at 2.0 Å", "the potential has no spin, and was given Cr in place of Fe and Ni in place of Co", "in the search, ferromagnetic FeCo kept its bulk's structure throughout"], "other_endings": ["in the same DFT with Si₃N₄ ending in N₂, Si₂N at 0.5 Å, Si at 1.1 Å, Si at 1.7 Å (the cut goes through a plane of N₄, and leaves it partly filled, with N₂), which ranks 0.08 J/m² behind: electron barrier 3.76 eV, hole barrier 2.39 eV, dipole −0.97 eV and work of separation 2.52 J/m², with a bare ionisation energy of 8.44 eV for Si₃N₄ and Fe–N nearest across (its joined cell's furthest atom, of Si, moved 0.64 Å; less sure, for a rearranged bare slab and the start of a reaction or of mixing)"], "bonding": "shortest distance across 1.95 Å (Fe–N, the film's atom first); contacts within 1.17 times their covalent radii and 0.7 Å of both atoms' shortest: Fe–N 4.6 per nm² at 1.95–2.18 Å, Co–N 4.6 per nm² at 2.09–2.29 Å, Co–Si 4.6 per nm² at 2.22–2.50 Å, Fe–Si 6.9 per nm² at 2.27–2.61 Å", "structure": {"cell_A": [[5.614, 0.0, 0.0], [0.0, 7.744, 0.0], [0.0, 0.0, 44.8]], "symbols": "Si Si N N N N N Si Si Si Si N N N N N N Si Si Si Si N N N N N Si Si Si Si N N N N N Si Si Si Si N N N N N N Si Si Si Si N N N N N Si Si Si Si N N N N N Si Si Si Si N N N N N N Si Si Si Si N N N N N Si Si Fe Co Fe Co Fe Co Fe Co Fe Co Fe Co Fe Co Fe Co Fe Co Fe Co Fe Co Fe Co Fe Co Fe Co Fe Co Fe Co Fe Co Fe Co Fe Co Fe Co Fe Co Fe Co Fe Co Fe Co", "substrate_atoms": 84, "positions_from_the_learned_potential_A": [[5.57, 0.75, 6.91], [2.64, 2.34, 7.53], [1.6, 1.05, 7.05], [4.28, 1.63, 7.38], [2.19, 3.83, 7.19], [0.08, 6.88, 7.4], [2.95, 6.31, 7.76], [1.68, 7.31, 8.01], [4.45, 6.42, 8.52], [4.41, 1.58, 9.2], [2.66, 4.72, 8.5], [4.35, 4.86, 9.2], [2.89, 2.3, 9.35], [1.59, 7.73, 9.68], [4.46, 7.7, 9.69], [0.17, 2.43, 9.69], [1.47, 4.97, 9.81], [5.58, 4.11, 10.13], [1.6, 1.61, 10.21], [1.62, 6.41, 10.76], [4.44, 7.4, 11.37], [0.22, 6.51, 11.79], [3.02, 6.5, 11.76], [5.3, 3.87, 11.86], [1.53, 1.69, 11.93], [4.34, 1.16, 12.24], [5.61, 2.3, 12.51], [5.61, 5.22, 12.89], [2.81, 1.35, 13.06], [2.81, 6.17, 13.44], [1.53, 5.03, 13.71], [4.34, 5.56, 14.02], [2.49, 7.74, 14.09], [0.22, 2.66, 14.2], [3.02, 2.63, 14.22], [1.64, 3.56, 14.63], [4.45, 2.56, 15.21], [4.45, 5.5, 15.75], [2.81, 0.22, 15.78], [4.34, 1.03, 16.02], [3.02, 6.32, 16.31], [1.64, 3.87, 16.33], [4.45, 3.87, 16.33], [0.22, 6.32, 16.35], [1.53, 1.03, 16.63], [5.61, 0.22, 16.88], [1.64, 5.5, 16.91], [1.64, 2.56, 17.45], [4.45, 3.56, 18.03], [0.22, 2.63, 18.44], [3.02, 2.66, 18.46], [5.3, 0.0, 18.56], [1.53, 5.56, 18.64], [4.34, 5.03, 18.94], [5.61, 6.17, 19.22], [5.61, 1.35, 19.6], [2.81, 5.22, 19.77], [2.81, 2.3, 20.15], [1.53, 1.16, 20.42], [4.34, 1.69, 20.71], [2.49, 3.88, 20.81], [0.23, 6.51, 20.89], [3.04, 6.5, 20.91], [1.65, 7.41, 21.32], [4.46, 6.44, 21.91], [4.44, 1.65, 22.45], [2.8, 4.13, 22.51], [4.32, 4.95, 22.8], [3.01, 2.46, 22.99], [1.64, 7.73, 23.0], [4.49, 0.01, 23.0], [0.19, 2.53, 23.04], [1.55, 4.92, 23.42], [5.6, 4.17, 23.72], [1.59, 1.63, 23.46], [1.62, 6.45, 24.23], [4.58, 7.34, 24.68], [0.3, 6.57, 25.28], [2.99, 6.83, 25.21], [5.2, 3.89, 25.36], [1.46, 1.62, 25.2], [4.34, 1.15, 25.5], [5.57, 2.31, 25.72], [2.73, 0.71, 25.88], [1.45, 7.14, 37.89], [2.85, 1.33, 37.89], [1.45, 1.33, 35.85], [2.85, 7.14, 35.85], [1.45, 7.14, 33.81], [2.85, 1.33, 33.81], [1.45, 1.33, 31.76], [2.85, 7.14, 31.76], [1.45, 7.14, 29.72], [2.85, 1.33, 29.72], [1.45, 1.33, 27.68], [2.85, 7.14, 27.68], [1.45, 3.27, 37.89], [2.85, 5.2, 37.89], [1.45, 5.2, 35.85], [2.85, 3.27, 35.85], [1.45, 3.27, 33.81], [2.85, 5.2, 33.81], [1.45, 5.2, 31.76], [2.85, 3.27, 31.76], [1.45, 3.27, 29.72], [2.85, 5.2, 29.72], [1.45, 5.2, 27.68], [2.85, 3.27, 27.68], [4.25, 7.14, 37.89], [0.04, 1.33, 37.89], [4.25, 1.33, 35.85], [0.04, 7.14, 35.85], [4.25, 7.14, 33.81], [0.04, 1.33, 33.81], [4.25, 1.33, 31.76], [0.04, 7.14, 31.76], [4.25, 7.14, 29.72], [0.04, 1.33, 29.72], [4.25, 1.33, 27.68], [0.04, 7.14, 27.68], [4.25, 3.27, 37.89], [0.04, 5.2, 37.89], [4.25, 5.2, 35.85], [0.04, 3.27, 35.85], [4.25, 3.27, 33.81], [0.04, 5.2, 33.81], [4.25, 5.2, 31.76], [0.04, 3.27, 31.76], [4.25, 3.27, 29.72], [0.04, 5.2, 29.72], [4.25, 5.2, 27.68], [0.04, 3.27, 27.68]], "relaxed_positions_A": [[5.57, 0.75, 6.91], [2.64, 2.34, 7.53], [1.6, 1.05, 7.05], [4.28, 1.63, 7.38], [2.19, 3.83, 7.19], [0.08, 6.88, 7.4], [2.95, 6.31, 7.76], [1.68, 7.31, 8.01], [4.45, 6.42, 8.52], [4.41, 1.58, 9.2], [2.66, 4.72, 8.5], [4.35, 4.86, 9.2], [2.89, 2.3, 9.35], [1.59, 7.73, 9.68], [4.46, 7.7, 9.69], [0.17, 2.43, 9.69], [1.47, 4.97, 9.81], [5.58, 4.11, 10.13], [1.6, 1.61, 10.21], [1.62, 6.41, 10.76], [4.44, 7.4, 11.37], [0.22, 6.51, 11.79], [3.02, 6.5, 11.76], [5.3, 3.87, 11.86], [1.53, 1.69, 11.93], [4.34, 1.16, 12.24], [5.61, 2.3, 12.51], [5.61, 5.22, 12.89], [2.81, 1.35, 13.06], [2.81, 6.17, 13.44], [1.53, 5.03, 13.71], [4.34, 5.56, 14.02], [2.49, 7.74, 14.09], [0.22, 2.66, 14.2], [3.02, 2.63, 14.22], [1.64, 3.56, 14.63], [4.45, 2.56, 15.21], [4.45, 5.5, 15.75], [2.81, 0.22, 15.78], [4.34, 1.03, 16.02], [3.02, 6.32, 16.31], [1.64, 3.87, 16.33], [4.45, 3.87, 16.33], [0.22, 6.32, 16.35], [1.53, 1.03, 16.63], [5.61, 0.22, 16.88], [1.64, 5.5, 16.91], [1.64, 2.56, 17.45], [4.45, 3.56, 18.03], [0.22, 2.63, 18.44], [3.02, 2.66, 18.46], [5.3, 0.0, 18.56], [1.53, 5.56, 18.64], [4.34, 5.03, 18.94], [5.61, 6.17, 19.22], [5.61, 1.35, 19.6], [2.81, 5.22, 19.77], [2.81, 2.3, 20.15], [1.53, 1.16, 20.42], [4.33, 1.68, 20.71], [2.5, 3.88, 20.82], [0.23, 6.52, 20.9], [3.04, 6.5, 20.91], [1.65, 7.41, 21.33], [4.45, 6.45, 21.91], [4.45, 1.66, 22.44], [2.8, 4.14, 22.51], [4.33, 4.96, 22.8], [3.02, 2.47, 22.97], [1.64, 7.73, 23.02], [4.5, 0.02, 23.02], [0.2, 2.54, 22.99], [1.56, 4.92, 23.46], [5.59, 4.15, 23.68], [1.6, 1.65, 23.46], [1.64, 6.47, 24.28], [4.58, 7.39, 24.72], [0.3, 6.59, 25.33], [3.0, 6.89, 25.29], [5.15, 3.86, 25.31], [1.52, 1.7, 25.18], [4.42, 1.17, 25.57], [5.67, 2.35, 25.88], [2.76, 0.83, 25.97], [1.68, 6.69, 37.86], [3.09, 0.88, 37.86], [1.68, 0.88, 35.82], [3.09, 6.69, 35.82], [1.68, 6.69, 33.78], [3.09, 0.88, 33.78], [1.68, 0.87, 31.78], [3.09, 6.68, 31.72], [1.67, 6.67, 29.63], [3.1, 0.85, 29.78], [1.61, 0.93, 27.94], [3.06, 6.68, 27.57], [1.68, 2.82, 37.86], [3.09, 4.76, 37.86], [1.68, 4.76, 35.82], [3.09, 2.82, 35.82], [1.68, 2.82, 33.78], [3.09, 4.76, 33.78], [1.68, 4.77, 31.73], [3.09, 2.82, 31.81], [1.71, 2.83, 29.85], [3.09, 4.78, 29.68], [1.69, 4.69, 27.68], [3.07, 2.83, 27.93], [4.49, 6.69, 37.86], [0.28, 0.88, 37.86], [4.49, 0.88, 35.82], [0.28, 6.69, 35.82], [4.49, 6.69, 33.78], [0.28, 0.88, 33.78], [4.49, 0.87, 31.79], [0.28, 6.69, 31.73], [4.51, 6.66, 29.57], [0.25, 0.86, 29.81], [4.51, 0.92, 27.73], [0.3, 6.67, 27.42], [4.49, 2.82, 37.86], [0.28, 4.76, 37.86], [4.49, 4.76, 35.82], [0.28, 2.82, 35.82], [4.49, 2.82, 33.78], [0.28, 4.76, 33.78], [4.49, 4.77, 31.74], [0.28, 2.82, 31.79], [4.46, 2.84, 29.83], [0.27, 4.77, 29.71], [4.58, 4.61, 27.02], [0.26, 2.83, 28.04]], "largest_force_eV_per_A": 0.109}, "notes_on_the_results": {"warnings": ["Alone, the slab of Si₃N₄ has states deep in its gap, as a face that isn't fully reconstructed does. Its bare levels, the dipole and the work may therefore be far from a real surface's, and so may the line-up where the crystals hardly bond."]}, "run_times": ["structure search with the learned potential PET-MAD and D3 (132 atoms): 390 s on 16 vCPUs (AMD EPYC).", "r²SCAN+rVV10 potentials and edges of a bulk crystal in our DFT code (28 atoms): 8 s on 16 vCPUs (AMD EPYC).", "HSE06 band edges of a bulk crystal in our DFT code (28 atoms): 12 s on 16 vCPUs (AMD EPYC).", "r²SCAN+rVV10 relaxation of a slab in our DFT code, 6 runs (48 to 132 atoms): 42 to 1,970 s each on 16 vCPUs (AMD EPYC).", "r²SCAN+rVV10 single point of a slab in our DFT code, 5 runs (48 to 132 atoms): 40 to 568 s each on 16 vCPUs (AMD EPYC)."]}